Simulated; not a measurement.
{"series": "P in conducting carbides, between the sites", "what_changes": "the host", "about": "These values are gathered from the members' own records, and the series may have further members that aren't given here. A pair of members is compared in the methods that have both. The methods disagree on it if two put it in opposite orders, each by more than any stated margin, and it's otherwise too close to tell if one is within that margin. Signs are counted likewise. A percentage is null where the mean size is within the margin. Agreement between methods doesn't show that they're right.", "quantities": [{"quantity": "the static solution energy from the guest's element, in eV", "methods_and_checks": ["The guest's element is taken as P₂ gas, which is not its standard state. Calculated in VASP, in an ideal crystal, at r²SCAN's structures, which began from learned potentials' searches. The other methods are single points. We found no sound measurement for this sort of guest and host, so these values are unchecked."], "members": [{"member": "TiC", "note": "In its lowest form the guest has taken a host atom's site, and pushed that atom out. In the lowest interstitial at least one of the host's atoms has left its own site, which may take a high barrier. The values assume that such an atom stays near, though it may go off altogether and leave the guest with a vacancy. By the quicker settings, the guest in the undisturbed crystal lies about 0.7 eV higher, and would have a higher solution energy, a stronger binding to vacancies and perhaps a lower barrier, by up to that much. Its own record lists a doubt.", "r²SCAN": 3.24, "r²SCAN+rVV10": 3.12, "PBEsol": 2.65, "RPBE": 3.2}, {"member": "Ti₂AlC", "r²SCAN": -1.42, "r²SCAN+rVV10": -1.66, "PBEsol": -1.66, "RPBE": -0.89}, {"member": "Mo₂C", "note": "In its lowest form the guest has taken a host atom's site, and pushed that atom out. This crystal has empty places, and in the lowest interstitial at least one of its atoms has left its own site, which may take a high barrier. By the quicker settings, the guest in the undisturbed crystal lies about 0.3 eV higher, and would have a higher solution energy, a stronger binding to vacancies and perhaps a lower barrier, by up to that much. Its own record lists a doubt.", "r²SCAN": 1.7, "r²SCAN+rVV10": 1.57, "PBEsol": 1.52, "RPBE": 2.02}, {"member": "TaC", "note": "In its lowest form the guest has taken a host atom's site, and pushed that atom out. Its own record lists a doubt.", "r²SCAN": 6.19, "r²SCAN+rVV10": 6.06, "PBEsol": 5.83, "RPBE": 6.24}, {"member": "WC", "note": "In its lowest form the guest has taken a host atom's site, and pushed that atom out. Its own record lists a doubt.", "r²SCAN": 5.06, "r²SCAN+rVV10": 4.92, "PBEsol": 4.72, "RPBE": 5.1}], "agreement": {"margin": 0.03, "all methods": {"on_each_member's_sign": {"agree": 5, "disagree": 0}, "on_each_pair's_order": {"agree": 10, "disagree": 0}}, "r²SCAN+rVV10 against r²SCAN": {"on_each_member's_sign": {"agree": 5, "disagree": 0}, "on_each_pair's_order": {"agree": 10, "disagree": 0}, "mean_difference": -0.152, "mean_absolute_difference_as_percent_of_the_mean_size": 4.3, "mean_absolute_difference_in_changes_between_members_as_percent_of_their_mean_size": 1.3}, "PBEsol against r²SCAN": {"on_each_member's_sign": {"agree": 5, "disagree": 0}, "on_each_pair's_order": {"agree": 10, "disagree": 0}, "mean_difference": -0.342, "mean_absolute_difference_as_percent_of_the_mean_size": 9.7, "mean_absolute_difference_in_changes_between_members_as_percent_of_their_mean_size": 5.1}, "RPBE against r²SCAN": {"on_each_member's_sign": {"agree": 5, "disagree": 0}, "on_each_pair's_order": {"agree": 10, "disagree": 0}, "mean_difference": 0.18, "mean_absolute_difference_as_percent_of_the_mean_size": 5.6, "mean_absolute_difference_in_changes_between_members_as_percent_of_their_mean_size": 7.6}}}, {"quantity": "the static migration barrier in the easiest direction, in eV", "methods_and_checks": ["Calculated in VASP, in an ideal crystal, at r²SCAN's structures, which began from learned potentials' searches. The other methods are single points. We found no sound measurement for this sort of guest and host, so these values are unchecked."], "members": [{"member": "TiC", "note": "In its lowest form the guest has taken a host atom's site, and pushed that atom out. In the lowest interstitial at least one of the host's atoms has left its own site, which may take a high barrier. The values assume that such an atom stays near, though it may go off altogether and leave the guest with a vacancy. By the quicker settings, the guest in the undisturbed crystal lies about 0.7 eV higher, and would have a higher solution energy, a stronger binding to vacancies and perhaps a lower barrier, by up to that much. With vacancies in equilibrium, r²SCAN has at most about 10^-22 of the guests as interstitials at 400 °C. Its own record lists a doubt.", "r²SCAN": 3.41, "r²SCAN+rVV10": 3.44, "PBEsol": 3.71, "RPBE": 3.4}, {"member": "Ti₂AlC", "note": "With vacancies in equilibrium, r²SCAN has at most about 10^-3 of the guests as interstitials at 400 °C.", "r²SCAN": 0.43, "r²SCAN+rVV10": 0.44, "PBEsol": 0.37, "RPBE": 0.33}, {"member": "Mo₂C", "note": "In its lowest form the guest has taken a host atom's site, and pushed that atom out. This crystal has empty places, and in the lowest interstitial at least one of its atoms has left its own site, which may take a high barrier. By the quicker settings, the guest in the undisturbed crystal lies about 0.3 eV higher, and would have a higher solution energy, a stronger binding to vacancies and perhaps a lower barrier, by up to that much. With vacancies in equilibrium, r²SCAN has at most about 10^-7 of the guests as interstitials at 400 °C. Its own record lists a doubt.", "r²SCAN": 1.6, "r²SCAN+rVV10": 1.57, "PBEsol": 1.51, "RPBE": 1.52}, {"member": "TaC", "note": "In its lowest form the guest has taken a host atom's site, and pushed that atom out. With vacancies in equilibrium, r²SCAN has at most about 10^-36 of the guests as interstitials at 400 °C. Its own record lists a doubt.", "r²SCAN": 2.77, "r²SCAN+rVV10": 2.79, "PBEsol": 2.89, "RPBE": 2.66}, {"member": "WC", "note": "In its lowest form the guest has taken a host atom's site, and pushed that atom out. With vacancies in equilibrium, r²SCAN has at most about 10^-36 of the guests as interstitials at 400 °C. Its own record lists a doubt.", "r²SCAN": 2.28, "r²SCAN+rVV10": 2.24, "PBEsol": 1.84, "RPBE": 2.16}], "agreement": {"margin": 0.03, "all methods": {"on_each_member's_sign": {"agree": 5, "disagree": 0}, "on_each_pair's_order": {"agree": 10, "disagree": 0}}, "r²SCAN+rVV10 against r²SCAN": {"on_each_member's_sign": {"agree": 5, "disagree": 0}, "on_each_pair's_order": {"agree": 10, "disagree": 0}, "mean_difference": -0.002, "mean_absolute_difference_as_percent_of_the_mean_size": 1.2, "mean_absolute_difference_in_changes_between_members_as_percent_of_their_mean_size": 2.7}, "PBEsol against r²SCAN": {"on_each_member's_sign": {"agree": 5, "disagree": 0}, "on_each_pair's_order": {"agree": 10, "disagree": 0}, "mean_difference": -0.034, "mean_absolute_difference_as_percent_of_the_mean_size": 9.6, "mean_absolute_difference_in_changes_between_members_as_percent_of_their_mean_size": 23.7}, "RPBE against r²SCAN": {"on_each_member's_sign": {"agree": 5, "disagree": 0}, "on_each_pair's_order": {"agree": 10, "disagree": 0}, "mean_difference": -0.084, "mean_absolute_difference_as_percent_of_the_mean_size": 4.0, "mean_absolute_difference_in_changes_between_members_as_percent_of_their_mean_size": 3.5}}}, {"quantity": "log₁₀ of a lone interstitial's diffusivity in m²/s, in the fastest direction at 400 °C, by transition-state theory with the guest's own vibrations", "methods_and_checks": ["Calculated in VASP, in an ideal crystal, at r²SCAN's structures, which began from learned potentials' searches. The other methods are single points. We found no sound measurement for this sort of guest and host, so these values are unchecked."], "members": [{"member": "TiC", "note": "In its lowest form the guest has taken a host atom's site, and pushed that atom out. In the lowest interstitial at least one of the host's atoms has left its own site, which may take a high barrier. The values assume that such an atom stays near, though it may go off altogether and leave the guest with a vacancy. By the quicker settings, the guest in the undisturbed crystal lies about 0.7 eV higher, and would have a higher solution energy, a stronger binding to vacancies and perhaps a lower barrier, by up to that much. With vacancies in equilibrium, r²SCAN has at most about 10^-22 of the guests as interstitials at 400 °C. Its own record lists a doubt.", "r²SCAN": -32.9, "r²SCAN+rVV10": -33.1, "PBEsol": -35.2, "RPBE": -32.8}, {"member": "Ti₂AlC", "note": "With vacancies in equilibrium, r²SCAN has at most about 10^-3 of the guests as interstitials at 400 °C.", "r²SCAN": -9.4, "r²SCAN+rVV10": -9.5, "PBEsol": -8.9, "RPBE": -8.6}, {"member": "Mo₂C", "note": "In its lowest form the guest has taken a host atom's site, and pushed that atom out. This crystal has empty places, and in the lowest interstitial at least one of its atoms has left its own site, which may take a high barrier. By the quicker settings, the guest in the undisturbed crystal lies about 0.3 eV higher, and would have a higher solution energy, a stronger binding to vacancies and perhaps a lower barrier, by up to that much. With vacancies in equilibrium, r²SCAN has at most about 10^-7 of the guests as interstitials at 400 °C. Its own record lists a doubt.", "r²SCAN": -17.8, "r²SCAN+rVV10": -17.6, "PBEsol": -17.3, "RPBE": -17.3}, {"member": "TaC", "note": "In its lowest form the guest has taken a host atom's site, and pushed that atom out. With vacancies in equilibrium, r²SCAN has at most about 10^-36 of the guests as interstitials at 400 °C. Its own record lists a doubt.", "r²SCAN": -28.1, "r²SCAN+rVV10": -28.3, "PBEsol": -29.0, "RPBE": -27.3}, {"member": "WC", "note": "In its lowest form the guest has taken a host atom's site, and pushed that atom out. With vacancies in equilibrium, r²SCAN has at most about 10^-36 of the guests as interstitials at 400 °C. Its own record lists a doubt.", "r²SCAN": -24.2, "r²SCAN+rVV10": -23.8, "PBEsol": -21.0, "RPBE": -23.4}], "agreement": {"margin": 0.3, "all methods": {"on_each_member's_sign": {"agree": 5, "disagree": 0}, "on_each_pair's_order": {"agree": 10, "disagree": 0}}, "r²SCAN+rVV10 against r²SCAN": {"on_each_member's_sign": {"agree": 5, "disagree": 0}, "on_each_pair's_order": {"agree": 10, "disagree": 0}, "mean_difference": 0.02, "mean_absolute_difference_as_percent_of_the_mean_size": 1.0, "mean_absolute_difference_in_changes_between_members_as_percent_of_their_mean_size": 2.8}, "PBEsol against r²SCAN": {"on_each_member's_sign": {"agree": 5, "disagree": 0}, "on_each_pair's_order": {"agree": 10, "disagree": 0}, "mean_difference": 0.2, "mean_absolute_difference_as_percent_of_the_mean_size": 6.6, "mean_absolute_difference_in_changes_between_members_as_percent_of_their_mean_size": 21.6}, "RPBE against r²SCAN": {"on_each_member's_sign": {"agree": 5, "disagree": 0}, "on_each_pair's_order": {"agree": 10, "disagree": 0}, "mean_difference": 0.6, "mean_absolute_difference_as_percent_of_the_mean_size": 2.7, "mean_absolute_difference_in_changes_between_members_as_percent_of_their_mean_size": 3.0}}}]}